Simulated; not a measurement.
{"series": "Diffusion of Mn along the Σ7 (21-30)[0001] symmetric tilt boundary of metals", "what_changes": "the host", "about": "These values are gathered from the members' own records, and the series may have further members that aren't given here. A pair of members is compared in the methods that have both. The methods disagree on it if two put it in opposite orders, each by more than any stated margin, and it's otherwise too close to tell if one is within that margin. Signs are counted likewise. A percentage is null where the mean size is within the margin. Agreement between methods doesn't show that they're right.", "quantities": [{"quantity": "activation energy in the easiest direction, in eV", "methods_and_checks": [{"for": ["Co (hcp)"], "about": "Each activation energy counts from the lowest state in its own cell, so a boundary that binds the mover can have a higher one than the crystal and still carry more. H, B, C, N and O were made to travel only as interstitials. This sort missed its lab check, of activation energies in metals. Differences between guests in one metal were off by 0.41 eV, or 148% of their measured size. Differences between metals' self-diffusion were off by 0.50 eV, or 54% of their measured size. Most guests' measurements are of the triple product, which includes segregation, and were compared with the route's top over the guest in the perfect crystal. The median of three of our higher-energy boundaries stood for a polycrystal. Each was taken in its easiest direction, though a real polycrystal needs the harder ones too."}, {"for": ["Ru (hcp)"], "about": "r²SCAN forms and saddles in the DFT code, from a learned potential's search, with the other methods as single points on those structures, scaled to their own lattices. They're at 0 K, with one defect in a small periodic cell. Each activation energy counts from the lowest state in its own cell, so a boundary that binds the mover can have a higher one than the crystal and still carry more. H, B, C, N and O were made to travel only as interstitials. This sort missed its lab check, of activation energies in metals. Differences between guests in one metal were off by 0.41 eV, or 148% of their measured size. Differences between metals' self-diffusion were off by 0.50 eV, or 54% of their measured size. Most guests' measurements are of the triple product, which includes segregation, and were compared with the route's top over the guest in the perfect crystal. The median of three of our higher-energy boundaries stood for a polycrystal. Each was taken in its easiest direction, though a real polycrystal needs the harder ones too."}], "members": [{"member": "Co (hcp)"}, {"member": "Ru (hcp)", "r²SCAN": 2.55, "RPBE": 2.09}]}, {"quantity": "segregation energy of the lowest state, in eV (negative where it's bound)", "methods_and_checks": [{"for": ["Co (hcp)"], "about": "Each activation energy counts from the lowest state in its own cell, so a boundary that binds the mover can have a higher one than the crystal and still carry more. H, B, C, N and O were made to travel only as interstitials. This sort missed its lab check, of activation energies in metals. Differences between guests in one metal were off by 0.41 eV, or 148% of their measured size. Differences between metals' self-diffusion were off by 0.50 eV, or 54% of their measured size. Most guests' measurements are of the triple product, which includes segregation, and were compared with the route's top over the guest in the perfect crystal. The median of three of our higher-energy boundaries stood for a polycrystal. Each was taken in its easiest direction, though a real polycrystal needs the harder ones too."}, {"for": ["Ru (hcp)"], "about": "r²SCAN forms and saddles in the DFT code, from a learned potential's search, with the other methods as single points on those structures, scaled to their own lattices. They're at 0 K, with one defect in a small periodic cell. Each activation energy counts from the lowest state in its own cell, so a boundary that binds the mover can have a higher one than the crystal and still carry more. H, B, C, N and O were made to travel only as interstitials. This sort missed its lab check, of activation energies in metals. Differences between guests in one metal were off by 0.41 eV, or 148% of their measured size. Differences between metals' self-diffusion were off by 0.50 eV, or 54% of their measured size. Most guests' measurements are of the triple product, which includes segregation, and were compared with the route's top over the guest in the perfect crystal. The median of three of our higher-energy boundaries stood for a polycrystal. Each was taken in its easiest direction, though a real polycrystal needs the harder ones too."}], "members": [{"member": "Co (hcp)"}, {"member": "Ru (hcp)", "r²SCAN": -0.72, "RPBE": -0.43}]}, {"quantity": "activation energy in the easiest direction less the perfect crystal's, in eV", "methods_and_checks": [{"for": ["Co (hcp)"], "about": "Each activation energy counts from the lowest state in its own cell, so a boundary that binds the mover can have a higher one than the crystal and still carry more. H, B, C, N and O were made to travel only as interstitials. This sort missed its lab check, of activation energies in metals. Differences between guests in one metal were off by 0.41 eV, or 148% of their measured size. Differences between metals' self-diffusion were off by 0.50 eV, or 54% of their measured size. Most guests' measurements are of the triple product, which includes segregation, and were compared with the route's top over the guest in the perfect crystal. The median of three of our higher-energy boundaries stood for a polycrystal. Each was taken in its easiest direction, though a real polycrystal needs the harder ones too."}, {"for": ["Ru (hcp)"], "about": "r²SCAN forms and saddles in the DFT code, from a learned potential's search, with the other methods as single points on those structures, scaled to their own lattices. They're at 0 K, with one defect in a small periodic cell. Each activation energy counts from the lowest state in its own cell, so a boundary that binds the mover can have a higher one than the crystal and still carry more. H, B, C, N and O were made to travel only as interstitials. This sort missed its lab check, of activation energies in metals. Differences between guests in one metal were off by 0.41 eV, or 148% of their measured size. Differences between metals' self-diffusion were off by 0.50 eV, or 54% of their measured size. Most guests' measurements are of the triple product, which includes segregation, and were compared with the route's top over the guest in the perfect crystal. The median of three of our higher-energy boundaries stood for a polycrystal. Each was taken in its easiest direction, though a real polycrystal needs the harder ones too."}], "members": [{"member": "Co (hcp)"}, {"member": "Ru (hcp)", "r²SCAN": -2.43, "RPBE": -2.54}]}, {"quantity": "activation energy of that mover's dilute flux in the easiest direction less the perfect crystal's, in eV (with the segregation energy counted)", "methods_and_checks": [{"for": ["Co (hcp)"], "about": "Each activation energy counts from the lowest state in its own cell, so a boundary that binds the mover can have a higher one than the crystal and still carry more. H, B, C, N and O were made to travel only as interstitials. This sort missed its lab check, of activation energies in metals. Differences between guests in one metal were off by 0.41 eV, or 148% of their measured size. Differences between metals' self-diffusion were off by 0.50 eV, or 54% of their measured size. Most guests' measurements are of the triple product, which includes segregation, and were compared with the route's top over the guest in the perfect crystal. The median of three of our higher-energy boundaries stood for a polycrystal. Each was taken in its easiest direction, though a real polycrystal needs the harder ones too."}, {"for": ["Ru (hcp)"], "about": "r²SCAN forms and saddles in the DFT code, from a learned potential's search, with the other methods as single points on those structures, scaled to their own lattices. They're at 0 K, with one defect in a small periodic cell. Each activation energy counts from the lowest state in its own cell, so a boundary that binds the mover can have a higher one than the crystal and still carry more. H, B, C, N and O were made to travel only as interstitials. This sort missed its lab check, of activation energies in metals. Differences between guests in one metal were off by 0.41 eV, or 148% of their measured size. Differences between metals' self-diffusion were off by 0.50 eV, or 54% of their measured size. Most guests' measurements are of the triple product, which includes segregation, and were compared with the route's top over the guest in the perfect crystal. The median of three of our higher-energy boundaries stood for a polycrystal. Each was taken in its easiest direction, though a real polycrystal needs the harder ones too."}], "members": [{"member": "Co (hcp)"}, {"member": "Ru (hcp)", "r²SCAN": -3.15, "RPBE": -2.98}]}]}